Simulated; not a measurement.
{"formula": "SrPtAl", "space_group": "P2_13", "property": "orbital make-up of the electronic states", "method": {"name": "r²SCAN, with Löwdin's projections of the states", "program": "our DFT code", "known_error": "In our tests on 61 crystals, our DFT code and VASP agreed within 0.05 eV on a centre and 1 point on a share nine times in ten, but another choice of orbitals often changes a share by 10 to 60% of itself, and typically moves a centre by 0.1 eV, or by 0.3 for an early metal's d and 0.7 for a metal's p."}, "notes": ["Our DFT code projects the states on free atoms' orbitals, made orthogonal by Löwdin's method, and our own script averages over energy, so counts and shares are approximate.", "A shell's centre is the mean energy of the middle 80% of its filled states, over all its element's atoms, and its marks are the means around their 10% and 90% points. Its count includes its share of the bonds, so a formally empty shell has one too.", "Energies are from the Fermi level, and states are counted down to −12 eV, or −17 for Al 3p. A shell may have gaps between its marks, so its centre is a mean and needn't be a level. Weight in a distant band can pull a mark far out, and the centre too.", "Densities of states are of both spins, and are converged to about 5%, except beside narrow peaks and in dips. Those at the Fermi level are averaged over about 0.1 eV, so beside a steep edge they take in its tail.", "The rest of the states lies in shells that aren't named, such as most elements' outer s, or in no orbital, as between the atoms. Most metals' empty p shells aren't projected on, so their neighbours' counts and shares take in part of that weight.", "The empty d shell of Sr is projected on for the shares, and not for the counts.", "The d shell of Sr is wide enough to take in part of the neighbours' states, so its weight at the Fermi level can be too high.", "These states are calculated without spin–orbit coupling, which would split Pt 5d."], "structure": {"cell": {"a": 6.716}, "sites": [["Sr", "4a", 0.0937, 0.0937, 0.0937], ["Pt", "4a", 0.8265, 0.8265, 0.8265], ["Al", "4a", 0.4016, 0.4016, 0.4016]], "relaxed_in": "r²SCAN", "starting_structure": "a guess, made by putting other elements into another crystal's structure, and relaxing or resizing it with learned potentials"}, "values": {"filled_shells": {"Pt 5d": {"electrons_per_atom": 9.3, "centre_eV": -3.47, "lower_mark_eV": -4.4, "upper_mark_eV": -2.6}, "Al 3p": {"electrons_per_atom": 2.4, "centre_eV": -2.59, "lower_mark_eV": -4.8, "upper_mark_eV": -0.4}}, "states_at_the_fermi_level_per_eV_per_atom": 0.41, "mean_states_per_eV_per_atom_in_ranges_from_the_fermi_level": {"−1.5 to 0 eV": 0.42, "−0.3 to 0 eV": 0.35, "0 to 0.3 eV": 0.65, "0 to 1.5 eV": 0.48}, "shares_at_the_fermi_level_percent": {"Al 3p": 45, "Sr 4d": 28, "Pt 5d": 11, "the rest": 16}, "states_at_the_fermi_level_per_eV_per_atom_of_its_element": {"Sr 4d": 0.34, "Pt 5d": 0.14, "Al 3p": 0.54}}, "ground_state": {"method": "r²SCAN", "program": "our DFT code", "energy_above_hull_meV_per_atom": 0, "magnetic_order": "none"}, "notes_on_the_results": {"notes": ["Within 1.5 eV of the Fermi level the density of states, per eV and atom and averaged over about 0.1 eV, is highest (0.83) at +1.05 eV. It stays above half of that from +0.88 to +1.33 eV. Within 1.5 eV of the Fermi level it is lowest (0.11) at the lower end of that range."]}, "run_times": {"this_property": ["Our DFT code, r²SCAN single point with density of states, 2 runs (12 atoms, 6×6×6 k-mesh, 10×10×10 k-mesh for the density of states): 34 to 37 s each on 16 vCPUs (Intel Xeon).", "Of these, the runs added for the analysis of the shells (methods run: r²SCAN) used 9.9 vCPU-minutes.", "Of these, the runs added for the analysis of the Fermi level (methods run: r²SCAN) used 9.1 vCPU-minutes.", "A calculation may also rest on runs that weren't added for it."]}}